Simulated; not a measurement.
{"property": "nucleation of a metal on a surface: a small cluster, flat against heaped", "metal": "Mg", "atoms": 2, "substrate": "bare rutile TiO₂(110)", "series": ["Mg clusters on bare rutile TiO₂(110), by the number of atoms", "Clusters of 2 atoms on bare rutile TiO₂(110), by the metal", "Clusters of 2 Mg atoms, by the substrate"], "slab": "The slab was cut from the bulk crystal, with 3 trilayers, of which the lowest is held. Its back has split water, which stands in for the crystal below. Its cell has 126 atoms. Binding on this face swings with the number of layers. The slab's highest filled level lies in its lower half, about 0.3 eV inside the upper half's gap.", "method": "Plane-wave PAW DFT, with a dipole correction, a 2×2 k-mesh and 0.03 eV of Gaussian smearing, from which the energies are extrapolated to none. r²SCAN+rVV10 (cutoff 570 eV) chose the structures. PBEsol (510 eV) and rev-vdW-DF2 (510 eV) relaxed those again wherever they give a value, with no wider search. All are on r²SCAN+rVV10's lattice. HSE06+D3(BJ) (510 eV) gives single points on r²SCAN+rVV10's structures. In the DFT code each final energy had a search for lower electronic states with collinear spins, which doesn't try every magnetic order. There is no spin–orbit, zero-point or thermal term, and no vibrations were calculated. The free atom is in each method's lowest state, which needn't be the real atom's.", "search": "The learned potentials PET-MAD-S v1.6.0 and PET-OMat-S v1.0.0 (with D3) and a third one relaxed 350 random, grown and altered starts, and any that split or came within 4.3 Å of its periodic image was dropped. r²SCAN+rVV10 at 450 eV on a 1×1 k-mesh shifted off Γ began to relax 11 of their low structures, and went on with 6, of which 2 had the full settings. A potential also chose some of the relaxations' steps, but every structure here ends on DFT's own forces (at most 0.06 eV/Å, or 0.08 in the other relaxed methods).", "definitions": "A cluster is heaped if an atom sits on top of others, or stands over 1.2 Å above one and clearly further from the slab, so an upright one counts. Any other is called flat, and can be tilted, puckered or even three-dimensional. Either may be a saddle. One under which a bond of the slab has parted counts apart, as reacted. Reactions, alloying and defects weren't searched for. But for their difference, the energies are of the lower of flat and heaped, and a positive binding is a gain.", "known_errors": "This method missed our own marks against measurements. In r²SCAN+rVV10, dimers' binding on metals had a median error of 47% (0.09 eV; always guessing the measured median gives 34%), too strong in 6 of 14, with the right sign in 10 of 11 changes over 0.1 eV. Lone atoms' binding, nearly all on metals, had a median error of 26% (0.53 eV; always guessing the measured median gives 15%), too strong in 21 of 26, with the right sign in 48 of 62 changes over 0.1 eV. Whether the flat cluster of six is the lower gave the observed wetting in 50 of 59 pairs, and wrongly said 'wets' in 9 and 'does not wet' in 0, while guessing that metals alone are wetted gets 50. No nitride, silica or passivated face was among these. A search of twice the effort from another seed, on 25 random pairs of this sort, ended over 0.1 eV lower for 8 of 129 structures and as much higher for 1 (by at most 1.2 eV, or 11% of that one's binding against free atoms). It found 6 forms that the first hadn't, and missed 3. With a denser mesh (and a metal one layer thicker) or a wider sheet, the binding per atom of 12 clusters of four against free atoms moved by at most 0.09 eV (2%). Heaped less flat moved by at most 0.11 eV (10% of its mean size), but for one case whose new search missed the lowest heap, by 2.0 eV.", "doubts": ["Some of these results are doubtful; see the notes after them."], "energies_eV": {"binding per atom, against lone adatoms": {"r²SCAN+rVV10": 0.07, "PBEsol": 0.01, "rev-vdW-DF2": 0.05, "HSE06+D3(BJ)": 0.48}, "binding of the last atom, against a lone adatom": {"r²SCAN+rVV10": 0.15, "PBEsol": 0.03, "rev-vdW-DF2": 0.09, "HSE06+D3(BJ)": 0.95}, "energy per atom over the bulk metal": {"r²SCAN+rVV10": -0.73, "PBEsol": -0.63, "rev-vdW-DF2": -0.85}, "binding per atom, against free atoms": {"r²SCAN+rVV10": 2.54, "PBEsol": 2.35, "rev-vdW-DF2": 2.22, "HSE06+D3(BJ)": 2.27}}, "agreement_on_the_sign": {"binding per atom, against lone adatoms": "too close to tell, as a value is within 0.04 eV of zero"}, "forms_not_found": {"heaped": "Of the heaped structures that r²SCAN+rVV10 followed, 2 fell apart and 1 became flat."}, "structures_in_r²SCAN+rVV10": {"surface_cell_ang": [[10.97, 0.0], [3.31, 10.46]], "flat": {"shape": "a line", "raised_atoms": 0, "distances_between_neighbours_ang": [3.54], "each_atom's_nearest_in_the_slab_ang": ["O 2.06, O 2.07, O 2.07", "O 2.06, O 2.07, O 2.07"], "heights_over_the_clean_slab's_highest_atom_but_H_ang": [0.84, 0.84], "largest_move_of_a_slab_atom_but_H_ang": 0.36, "bader_charge_e": 2.22, "atoms'_Hirshfeld_moments_muB": [0.0, 0.0], "moment_of_the_cell_muB": -1.5, "work_function_eV": 4.25, "binding_within_the_cluster_lifted_off_and_frozen_eV": 0.14, "binding_of_that_frozen_cluster_to_the_slab_eV": 4.95, "distance_to_its_periodic_image_ang": 9.3, "atoms_from_its_middle_ang": ["Mg -1.05 1.43 0.00", "Mg 1.05 -1.43 0.00"], "nearest_slab_atoms_ang": ["O 2.92 -1.69 -0.80", "O -0.73 3.30 -0.80", "O 0.69 -3.30 -0.79", "O -2.94 1.66 -0.79", "O -0.75 0.98 -2.00", "O 0.71 -1.01 -2.00", "Ti -2.01 2.73 -2.22", "Ti 2.00 -2.74 -2.22", "Ti 1.22 0.90 -2.29", "Ti -1.20 -0.88 -2.31"]}}, "states_in_HSE06+D3(BJ)": {"flat": {"moment_of_the_cell_muB": -2.0, "work_function_eV": 4.01}, "clean slab": {"band_edges_from_the_vacuum_on_a_2x2_mesh_through_Gamma_eV": [-8.27, -4.88]}}, "lone_adatom": {"binding_against_the_free_atom_eV": {"r²SCAN+rVV10": 2.47, "PBEsol": 2.34, "rev-vdW-DF2": 2.17, "HSE06+D3(BJ)": 1.8}, "in_r²SCAN+rVV10": {"each_atom's_nearest_in_the_slab_ang": ["O 1.89, O 1.89, O 1.93"], "heights_over_the_clean_slab's_highest_atom_but_H_ang": [0.8], "largest_move_of_a_slab_atom_but_H_ang": 0.47, "bader_charge_e": 1.75, "atoms'_Hirshfeld_moments_muB": [0.0], "moment_of_the_cell_muB": 0.9, "work_function_eV": 3.46}}, "free_atom's_unpaired_electrons": {"r²SCAN+rVV10": 0.0, "PBEsol": 0.0, "rev-vdW-DF2": 0.0, "HSE06+D3(BJ)": 0.0}, "bulk_metal_cohesive_energy_eV": {"r²SCAN+rVV10": 1.82, "PBEsol": 1.72, "rev-vdW-DF2": 1.37}, "clean_slab_in_r²SCAN+rVV10": {"band_edges_from_the_vacuum_on_a_2x2_mesh_through_Gamma_eV": [-7.53, -5.3]}, "notes_on_the_results": {"doubts": ["The program questioned the state or energy of the lone adatom in HSE06+D3(BJ) (excitonic_instability) and the flat cluster in HSE06+D3(BJ) (changed_filling, excitonic_instability)."]}, "run_times": ["relaxations with a learned potential, and not DFT, 6 runs (127 to 128 atoms): 2 to 23 s each on one shared H100.", "search for a cluster's structures on the learned potential PET-MAD-S v1.6.0, 2 runs (127 to 128 atoms): 545 to 664 s each on 8 vCPUs (Intel Xeon).", "search for a cluster's structures on the learned potential PET-OMat-S v1.0.0, 2 runs (127 to 128 atoms): 246 to 756 s each on 8 vCPUs (AMD EPYC).", "r²SCAN+rVV10 points of a first look at a cluster, in the DFT code, 12 runs (127 to 128 atoms): 10 to 21 s each on one H100.", "r²SCAN+rVV10 points of a first look at a cluster (first steps chosen on PET-MAD-S v1.6.0, corrected to them), in the DFT code, 2 runs (127 to 128 atoms): 23 to 28 s each on one H100.", "r²SCAN+rVV10 points of a first look at a cluster (first steps chosen on PET-OMat-S v1.0.0, corrected to them), in the DFT code, 5 runs (127 to 128 atoms): 20 to 35 s each on one H100.", "r²SCAN+rVV10 points that relax a cluster, in the DFT code, 5 runs (127 to 128 atoms): 23 to 62 s each on one H100.", "r²SCAN+rVV10 points that relax a cluster (first steps chosen on PET-OMat-S v1.0.0, corrected to them), in the DFT code, 3 runs (127 to 128 atoms): 21 to 51 s each on one H100.", "r²SCAN+rVV10 points that relax a cluster, with the search for lower states, in the DFT code, 2 runs (128 atoms): 56 to 58 s each on one H100.", "PBEsol points that relax a cluster, with the search for lower states, in the DFT code (128 atoms): 57 s on one H100.", "rev-vdW-DF2 points that relax a cluster, with the search for lower states, in the DFT code (128 atoms): 62 s on one H100.", "HSE06+D3(BJ) single point of a cluster on its slab, with the search for lower states, in the DFT code, 2 runs (127 to 128 atoms): 116 to 304 s each on one H100.", "r²SCAN+rVV10 single points of a cluster lifted off its slab, with the search for lower states, in the DFT code (2 atoms): 10 s on one H100.", "r²SCAN+rVV10 relaxation of a clean slab (126 atoms): 274 s on 16 vCPUs (AMD EPYC).", "test of whether clusters break a slab's bonds, on the learned potential PET-MAD-S v1.6.0 (130 atoms): 229 s on 4 vCPUs (Intel Xeon).", "test of whether clusters break a slab's bonds, on the learned potential PET-OMat-S v1.0.0 (130 atoms): 265 s on 4 vCPUs (Intel Xeon).", "drawing of a cluster's random starts, 14 runs (127 to 132 atoms): 3 to 5 s each on 4 vCPUs (AMD EPYC, Intel Xeon).", "r²SCAN+rVV10 points that relax a cluster, with the search for lower states (first steps chosen on PET-OMat-S v1.0.0, corrected to them), in the DFT code (127 atoms): 111 s on one H100.", "PBEsol relaxation of a clean slab, 2 runs (126 atoms): 44 to 120 s each on 16 vCPUs (AMD EPYC).", "PBEsol points that relax a cluster, with the search for lower states (first steps chosen on PET-OMat-S v1.0.0, corrected to them), in the DFT code (127 atoms): 48 s on one H100.", "rev-vdW-DF2 relaxation of a clean slab, 2 runs (126 atoms): 45 to 141 s each on 16 vCPUs (AMD EPYC).", "rev-vdW-DF2 points that relax a cluster, with the search for lower states (first steps chosen on PET-OMat-S v1.0.0, corrected to them), in the DFT code (127 atoms): 51 s on one H100.", "r²SCAN+rVV10 single point of a clean slab, with the search for lower states, in the DFT code (126 atoms): 204 s on 16 vCPUs (AMD EPYC).", "r²SCAN+rVV10 states of a free atom in the DFT code (1 atoms): 65 s on 8 vCPUs (AMD EPYC).", "r²SCAN+rVV10 relaxation of a bulk metal in the DFT code (2 atoms): 13 s on 8 vCPUs (AMD EPYC).", "r²SCAN+rVV10 single point of a clean slab, for its band edges, in the DFT code (126 atoms): 11 s on one H200.", "PBEsol single point of a clean slab, with the search for lower states, in the DFT code (126 atoms): 107 s on 16 vCPUs (AMD EPYC).", "PBEsol states of a free atom in the DFT code (1 atoms): 8 s on 8 vCPUs (AMD EPYC).", "PBEsol relaxation of a bulk metal in the DFT code (2 atoms): 9 s on 8 vCPUs (AMD EPYC).", "rev-vdW-DF2 single point of a clean slab, with the search for lower states, in the DFT code (126 atoms): 108 s on 16 vCPUs (AMD EPYC).", "rev-vdW-DF2 states of a free atom in the DFT code (1 atoms): 17 s on 8 vCPUs (AMD EPYC).", "rev-vdW-DF2 relaxation of a bulk metal in the DFT code (2 atoms): 11 s on 8 vCPUs (AMD EPYC).", "HSE06+D3(BJ) single point of a clean slab, with the search for lower states, in the DFT code (126 atoms): 60 s on one H200.", "HSE06+D3(BJ) states of a free atom in the DFT code (1 atoms): 50 s on 8 vCPUs (AMD EPYC 9755).", "HSE06+D3(BJ) single point of a clean slab, for its band edges, in the DFT code (126 atoms): 9 s on one H200."]}